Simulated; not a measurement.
{"property": "nucleation of a metal on a surface: a small cluster, flat against heaped", "metal": "Cu", "atoms": 2, "substrate": "Si(100)-(2×1), with one H on each dimer atom", "series": ["Cu clusters on Si(100)-(2×1), with one H on each dimer atom, by the number of atoms", "Clusters of 2 atoms on Si(100)-(2×1), with one H on each dimer atom, by the metal", "Clusters of 2 Cu atoms, by the substrate"], "slab": "The slab was cut from the bulk crystal, with 7 atomic layers and an H-capped back. The lowest 2 layers and their H are held. Its cell has 80 atoms. This is the flat monohydride, whereas a wafer that was last cleaned in HF is rougher and richer in H.", "method": "Plane-wave PAW DFT, with a dipole correction, a 2×2 k-mesh shifted off Γ and 0.03 eV of Gaussian smearing, from which the energies are extrapolated to none. r²SCAN+rVV10 (cutoff 510 eV) chose the structures. PBEsol (510 eV) and rev-vdW-DF2 (510 eV) relaxed those again wherever they give a value, with no wider search. All are on r²SCAN+rVV10's lattice. HSE06+D3(BJ) (510 eV) gives single points on r²SCAN+rVV10's structures. In the DFT code each final energy had a search for lower electronic states with collinear spins, which doesn't try every magnetic order. There is no spin–orbit, zero-point or thermal term, and no vibrations were calculated. The free atom is in each method's lowest state, which needn't be the real atom's.", "search": "The learned potentials PET-MAD-S v1.6.0 and PET-OMat-S v1.0.0 (with D3) and a third one relaxed 406 random, grown and altered starts, some of them as deep as the lone adatom, and any that split or came within 4.3 Å of its periodic image was dropped. r²SCAN+rVV10 at 450 eV on a 1×1 k-mesh shifted off Γ began to relax 25 of their low structures, and went on with 7, of which 4 had the full settings. A potential also chose some of the relaxations' steps, but every structure here ends on DFT's own forces (at most 0.06 eV/Å, or 0.08 in the other relaxed methods).", "definitions": "A cluster is heaped if an atom sits on top of others, or stands over 1.2 Å above one and clearly further from the slab, so an upright one counts. Any other is called flat, and can be tilted, puckered or even three-dimensional. Either may be a saddle. One under which a bond of the slab has parted counts apart, as reacted. Reactions, alloying and defects weren't searched for. But for their difference, the energies are of the lower of flat and heaped, and a positive binding is a gain.", "known_errors": "This method missed our own marks against measurements. In r²SCAN+rVV10, dimers' binding on metals had a median error of 47% (0.09 eV; always guessing the measured median gives 34%), too strong in 6 of 14, with the right sign in 10 of 11 changes over 0.1 eV. Lone atoms' binding, nearly all on metals, had a median error of 26% (0.53 eV; always guessing the measured median gives 15%), too strong in 21 of 26, with the right sign in 48 of 62 changes over 0.1 eV. Whether the flat cluster of six is the lower gave the observed wetting in 50 of 59 pairs, and wrongly said 'wets' in 9 and 'does not wet' in 0, while guessing that metals alone are wetted gets 50. No nitride, silica or passivated face was among these. A search of twice the effort from another seed, on 25 random pairs of this sort, ended over 0.1 eV lower for 8 of 129 structures and as much higher for 1 (by at most 1.2 eV, or 11% of that one's binding against free atoms). It found 6 forms that the first hadn't, and missed 3. With a denser mesh (and a metal one layer thicker) or a wider sheet, the binding per atom of 12 clusters of four against free atoms moved by at most 0.09 eV (2%). Heaped less flat moved by at most 0.11 eV (10% of its mean size), but for one case whose new search missed the lowest heap, by 2.0 eV.", "doubts": ["Some of these results are doubtful; see the notes after them."], "note": "Its heaped form reaches 2.1 Å deeper than the flat one, into the surface or a hollow of it, and so isn't a mound on top.", "energies_eV": {"heaped less flat, for the whole cluster (positive if flat is lower)": {"r²SCAN+rVV10": 0.26, "PBEsol": 0.14, "rev-vdW-DF2": 0.33, "HSE06+D3(BJ)": 0.26}, "binding per atom, against lone adatoms": {"r²SCAN+rVV10": 0.31, "PBEsol": 0.15, "rev-vdW-DF2": 0.41, "HSE06+D3(BJ)": 0.37}, "binding of the last atom, against a lone adatom": {"r²SCAN+rVV10": 0.62, "PBEsol": 0.3, "rev-vdW-DF2": 0.81, "HSE06+D3(BJ)": 0.74}, "energy per atom over the bulk metal": {"r²SCAN+rVV10": 1.59, "PBEsol": 1.39, "rev-vdW-DF2": 1.41}, "binding per atom, against free atoms": {"r²SCAN+rVV10": 2.55, "PBEsol": 2.68, "rev-vdW-DF2": 2.19, "HSE06+D3(BJ)": 2.11}}, "agreement_on_the_sign": {"heaped less flat, for the whole cluster (positive if flat is lower)": "all 4 methods agree", "binding per atom, against lone adatoms": "all 4 methods agree"}, "structures_in_r²SCAN+rVV10": {"surface_cell_ang": [[10.87, 0.0], [0.0, 10.87]], "flat": {"shape": "a line", "raised_atoms": 0, "distances_between_neighbours_ang": [2.28], "each_atom's_nearest_in_the_slab_ang": ["H 1.76, Si 2.37, Si 2.38", "H 1.76, Si 2.37, Si 2.38"], "heights_over_the_clean_slab's_highest_atom_but_H_ang": [0.9, 0.9], "largest_move_of_a_slab_atom_but_H_ang": 0.07, "bader_charge_e": -0.05, "atoms'_Hirshfeld_moments_muB": [0.0, 0.0], "moment_of_the_cell_muB": 0.0, "highest_filled_and_lowest_empty_level_on_the_mesh_from_the_vacuum_eV": [-4.78, -3.64], "binding_within_the_cluster_lifted_off_and_frozen_eV": 2.22, "binding_of_that_frozen_cluster_to_the_slab_eV": 2.88, "distance_to_its_periodic_image_ang": 8.7, "atoms_from_its_middle_ang": ["Cu -1.10 0.31 0.00", "Cu 1.10 -0.31 0.00"], "nearest_slab_atoms_ang": ["H 2.77 -0.14 0.51", "H -2.77 0.14 0.51", "Si 3.27 -0.52 -0.93", "Si -3.27 0.52 -0.93", "Si -1.38 1.42 -2.09", "Si 1.37 -1.42 -2.09", "H -0.15 2.93 0.54", "H 0.15 -2.93 0.54", "Si -0.51 3.25 -0.87", "Si 0.51 -3.25 -0.87"]}, "heaped": {"shape": "a line", "raised_atoms": 1, "distances_between_neighbours_ang": [2.29], "each_atom's_nearest_in_the_slab_ang": ["H 1.78, Si 2.26, Si 2.56", "Si 2.38, Si 2.38, Si 2.39, Si 2.41, Si 2.47"], "heights_over_the_clean_slab's_highest_atom_but_H_ang": [0.55, -1.16], "largest_move_of_a_slab_atom_but_H_ang": 0.21, "bader_charge_e": -0.18, "atoms'_Hirshfeld_moments_muB": [0.0, 0.0], "moment_of_the_cell_muB": 0.0, "highest_filled_and_lowest_empty_level_on_the_mesh_from_the_vacuum_eV": [-4.2, -3.55], "binding_within_the_cluster_lifted_off_and_frozen_eV": 2.21, "binding_of_that_frozen_cluster_to_the_slab_eV": 2.62, "distance_to_its_periodic_image_ang": 9.7, "atoms_from_its_middle_ang": ["Cu 0.69 -0.33 0.85", "Cu -0.69 0.33 -0.85"], "nearest_slab_atoms_ang": ["H 1.39 -1.72 1.72", "Si 1.80 -2.21 0.28", "Si -3.04 -0.08 -0.88", "Si -2.12 1.78 0.38", "Si -0.26 2.68 -0.89", "Si -1.52 -1.57 -2.09", "Si 1.23 1.21 -2.12", "Si 2.60 -0.26 -0.85", "Si -0.16 -0.17 -3.52", "H -1.81 1.50 1.81", "Si -0.08 -3.02 -0.89"]}}, "states_in_HSE06+D3(BJ)": {"flat": {"moment_of_the_cell_muB": 0.0, "highest_filled_and_lowest_empty_level_on_the_mesh_from_the_vacuum_eV": [-4.74, -3.45]}, "heaped": {"moment_of_the_cell_muB": 0.0, "highest_filled_and_lowest_empty_level_on_the_mesh_from_the_vacuum_eV": [-4.19, -3.35]}, "clean slab": {"band_edges_from_the_vacuum_on_a_2x2_mesh_through_Gamma_eV": [-5.43, -3.59]}, "D3's_part_of_heaped_less_flat_which_can_jump_with_coordination_eV": -0.19}, "lone_adatom": {"binding_against_the_free_atom_eV": {"r²SCAN+rVV10": 2.24, "PBEsol": 2.53, "rev-vdW-DF2": 1.79, "HSE06+D3(BJ)": 1.74}, "in_r²SCAN+rVV10": {"each_atom's_nearest_in_the_slab_ang": ["Si 2.39, Si 2.39, Si 2.43, Si 2.43, Si 2.43, Si 2.67"], "heights_over_the_clean_slab's_highest_atom_but_H_ang": [-1.26], "largest_move_of_a_slab_atom_but_H_ang": 0.06, "bader_charge_e": -0.05, "atoms'_Hirshfeld_moments_muB": [0.2], "moment_of_the_cell_muB": 1.0, "highest_filled_and_lowest_empty_level_on_the_mesh_from_the_vacuum_eV": [-3.79, -3.64]}}, "free_atom's_unpaired_electrons": {"r²SCAN+rVV10": 1.0, "PBEsol": 1.0, "rev-vdW-DF2": 1.0, "HSE06+D3(BJ)": 1.0}, "bulk_metal_cohesive_energy_eV": {"r²SCAN+rVV10": 4.14, "PBEsol": 4.08, "rev-vdW-DF2": 3.6}, "clean_slab_in_r²SCAN+rVV10": {"band_edges_from_the_vacuum_on_a_2x2_mesh_through_Gamma_eV": [-5.19, -3.77]}, "notes_on_the_results": {"doubts": ["The lone adatom lies 1.3 Å below the slab's highest atom but H, and so in the surface or a hollow of it.", "An atom of the heaped cluster lies 1.2 Å below the slab's highest atom but H, and so in the surface or a hollow of it.", "In r²SCAN+rVV10 the lone adatom has sunk into the surface, while 2 of the 2 atoms of the cluster that the energies use lie over 1.5 Å higher. So its bindings against lone adatoms include the cost of bringing those up, and don't say how atoms bind when they meet on top of the surface."]}, "run_times": ["relaxations with a learned potential, and not DFT, 6 runs (81 to 82 atoms): 1 to 8 s each on one shared H100.", "search for a cluster's structures on the learned potential PET-MAD-S v1.6.0, 2 runs (81 to 82 atoms): 180 to 597 s each on 8 vCPUs (AMD EPYC, Intel Xeon).", "search for a cluster's structures on the learned potential PET-OMat-S v1.0.0, 2 runs (81 to 82 atoms): 222 to 484 s each on 8 vCPUs (AMD EPYC).", "r²SCAN+rVV10 points of a first look at a cluster, in the DFT code, 12 runs (81 to 82 atoms): 56 to 178 s each on 8 vCPUs (AMD EPYC, Intel Xeon).", "r²SCAN+rVV10 points of a first look at a cluster (first steps chosen on PET-MAD-S v1.6.0, corrected to them), in the DFT code, 9 runs (81 to 82 atoms): 85 to 247 s each on 8 vCPUs (AMD EPYC, Intel Xeon).", "r²SCAN+rVV10 points of a first look at a cluster (first steps chosen on PET-OMat-S v1.0.0, corrected to them), in the DFT code, 10 runs (81 to 82 atoms): 50 to 330 s each on 8 vCPUs (AMD EPYC, Intel Xeon).", "r²SCAN+rVV10 points that relax a cluster, in the DFT code, 3 runs (81 to 82 atoms): 64 to 731 s each on 8 vCPUs (AMD EPYC, Intel Xeon).", "r²SCAN+rVV10 points that relax a cluster (first steps chosen on PET-MAD-S v1.6.0, corrected to them), in the DFT code, 4 runs (81 to 82 atoms): 37 to 65 s each on 8 vCPUs (AMD EPYC, Intel Xeon).", "r²SCAN+rVV10 points that relax a cluster, with the search for lower states, in the DFT code, 2 runs (81 to 82 atoms): 140 to 309 s each on 16 vCPUs (AMD EPYC, Intel Xeon).", "r²SCAN+rVV10 points that relax a cluster, with the search for lower states (first steps chosen on PET-MAD-S v1.6.0, corrected to them), in the DFT code, 3 runs (82 atoms): 203 to 355 s each on 16 vCPUs (AMD EPYC, Intel Xeon).", "search for a cluster's structures at the lone adatom's depth, on the learned potential PET-MAD-S v1.6.0, 2 runs (82 atoms): 71 to 83 s each on 16 vCPUs (AMD EPYC, Intel Xeon).", "search for a cluster's structures at the lone adatom's depth, on the learned potential PET-OMat-S v1.0.0, 2 runs (82 atoms): 72 to 87 s each on 16 vCPUs (AMD EPYC).", "r²SCAN+rVV10 points of a first look at a cluster (first steps chosen on PET-MAD-S v1.6.0, corrected to them), in the DFT code, 2 runs (82 atoms): 24 to 26 s each on one H100.", "r²SCAN+rVV10 points that relax a cluster (first steps chosen on PET-MAD-S v1.6.0, corrected to them), in the DFT code (82 atoms): 19 s on one H100.", "PBEsol points that relax a cluster, with the search for lower states, in the DFT code (82 atoms): 132 s on 16 vCPUs (Intel Xeon).", "rev-vdW-DF2 points that relax a cluster, with the search for lower states, in the DFT code (82 atoms): 100 s on 16 vCPUs (Intel Xeon).", "HSE06+D3(BJ) single point of a cluster on its slab, with the search for lower states, in the DFT code, 3 runs (81 to 82 atoms): 31 to 64 s each on one H200.", "r²SCAN+rVV10 single points of a cluster lifted off its slab, with the search for lower states, in the DFT code, 2 runs (2 atoms): 33 to 34 s each on 8 vCPUs (AMD EPYC).", "PBEsol points that relax a cluster, with the search for lower states (first steps chosen on PET-MAD-S v1.6.0, corrected to them), in the DFT code (82 atoms): 152 s on 16 vCPUs (Intel Xeon).", "rev-vdW-DF2 points that relax a cluster, with the search for lower states (first steps chosen on PET-MAD-S v1.6.0, corrected to them), in the DFT code (82 atoms): 144 s on 16 vCPUs (Intel Xeon).", "r²SCAN+rVV10 points that relax a cluster, with the search for lower states, in the DFT code, 2 runs (82 atoms): 20 to 24 s each on one H100.", "r²SCAN+rVV10 relaxation of a clean slab (80 atoms): 55 s on 16 vCPUs (AMD EPYC).", "test of whether clusters break a slab's bonds, on the learned potential PET-MAD-S v1.6.0 (84 atoms): 216 s on 4 vCPUs (AMD EPYC).", "test of whether clusters break a slab's bonds, on the learned potential PET-OMat-S v1.0.0 (84 atoms): 145 s on 4 vCPUs (AMD EPYC).", "drawing of a cluster's random starts, 14 runs (81 to 86 atoms): 2 to 3 s each on 4 vCPUs (AMD EPYC).", "r²SCAN+rVV10 points that relax a cluster (first steps chosen on PET-OMat-S v1.0.0, corrected to them), in the DFT code (81 atoms): 53 s on 8 vCPUs (Intel Xeon).", "r²SCAN+rVV10 points that relax a cluster, with the search for lower states (first steps chosen on PET-OMat-S v1.0.0, corrected to them), in the DFT code (81 atoms): 232 s on 16 vCPUs (Intel Xeon).", "PBEsol relaxation of a clean slab, 2 runs (80 atoms): 13 to 35 s each on 16 vCPUs (AMD EPYC).", "PBEsol points that relax a cluster, with the search for lower states (first steps chosen on PET-OMat-S v1.0.0, corrected to them), in the DFT code (81 atoms): 182 s on 16 vCPUs (Intel Xeon).", "rev-vdW-DF2 relaxation of a clean slab, 2 runs (80 atoms): 22 to 52 s each on 16 vCPUs (AMD EPYC).", "rev-vdW-DF2 points that relax a cluster, with the search for lower states (first steps chosen on PET-OMat-S v1.0.0, corrected to them), in the DFT code (81 atoms): 117 s on 16 vCPUs (AMD EPYC).", "r²SCAN+rVV10 single point of a clean slab, with the search for lower states, in the DFT code (80 atoms): 62 s on 16 vCPUs (AMD EPYC).", "r²SCAN+rVV10 states of a free atom in the DFT code (1 atoms): 30 s on 8 vCPUs (AMD EPYC).", "r²SCAN+rVV10 relaxation of a bulk metal in the DFT code (1 atoms): 10 s on 8 vCPUs (AMD EPYC).", "r²SCAN+rVV10 single point of a clean slab, for its band edges, in the DFT code (80 atoms): 10 s on one H200.", "PBEsol single point of a clean slab, with the search for lower states, in the DFT code (80 atoms): 42 s on 16 vCPUs (AMD EPYC).", "PBEsol states of a free atom in the DFT code (1 atoms): 11 s on 8 vCPUs (AMD EPYC).", "PBEsol relaxation of a bulk metal in the DFT code (1 atoms): 8 s on 8 vCPUs (AMD EPYC).", "rev-vdW-DF2 single point of a clean slab, with the search for lower states, in the DFT code (80 atoms): 49 s on 16 vCPUs (AMD EPYC).", "rev-vdW-DF2 states of a free atom in the DFT code (1 atoms): 20 s on 8 vCPUs (AMD EPYC).", "rev-vdW-DF2 relaxation of a bulk metal in the DFT code (1 atoms): 8 s on 8 vCPUs (AMD EPYC).", "HSE06+D3(BJ) single point of a clean slab, with the search for lower states, in the DFT code (80 atoms): 26 s on one H200.", "HSE06+D3(BJ) states of a free atom in the DFT code (1 atoms): 29 s on 8 vCPUs (AMD EPYC).", "HSE06+D3(BJ) single point of a clean slab, for its band edges, in the DFT code (80 atoms): 11 s on one H100."]}